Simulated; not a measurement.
{"formula": "SiAsTe3", "space_group": "R-3", "property": "band gap", "method": {"name": "HSE06, without phonons or spin–orbit coupling, but for the values that name the coupling", "program": "dft", "known_error": "In our tests on 150 semiconductors to which it gave 1 to 4 eV, HSE06 missed the measured gap by 0.3 eV on average, and was up to about 1 eV too narrow in ionic ones."}, "notes": ["HSE06's band edges were sought on its k-mesh, at points where the ground state's bands lie at or near their edges, and where its own levels pointed to a narrower gap. So a place that symmetry doesn't fix is usually taken from those bands, and is only rough.", "The change that spin–orbit coupling makes to the gap is from HSE06 made self-consistent with it.", "In our tests on 16 gaps under 4 eV, HSE06 with the coupling was 0.2 eV narrower than measured on average, and it can be 1 eV narrower in an ionic crystal.", "Coordinates of k are in the reciprocal axes of the conventional cell."], "structure": {"cell": {"a": 6.964, "c": 21.239}, "sites": [["Si", "6c", 0, 0, 0.0537], ["As", "6c", 0, 0, 0.3317], ["Te", "18f", 0.0026, 0.3488, 0.9128]], "relaxed_in": "r²SCAN+rVV10", "starting_structure": "a guess, made by putting other elements into another crystal's structure, and relaxing or resizing it with learned potentials"}, "values": {"band_gap_eV": 1.03, "gap_type": "indirect", "valence_top_at": "near k = (0.18, −0.06, 1.3)", "conduction_bottom_at": "zone-boundary point k = (0, 0, 1.5)", "least_direct_gap_eV": 1.15, "least_direct_gap_at": "zone-boundary point k = (0, 0, 1.5)", "band_gap_with_spin_orbit_eV": 0.89, "least_direct_gap_with_spin_orbit_eV": 0.93}, "ground_state": {"method": "r²SCAN+rVV10", "program": "dft", "energy_above_hull_meV_per_atom": 2, "band_gap_eV": 0.78, "band_gap_with_spin_orbit_eV": 0.67, "magnetic_order": "none"}, "notes_on_the_results": {"notes": ["At their nearest, the two edges' k-points lie 0.17 Å⁻¹ apart."]}, "run_times": {"this_property": ["HSE06 single point with band energies, 2 runs (10 atoms): 23 s (16 k-points, bands at 3 k-points) and 1.7 min (4×4×4 k-mesh, bands at 2 k-points) on 16 vCPUs.", "HSE06+SOC single point with band energies (10 atoms, 16 k-points, bands at 3 k-points): 4.8 min on 16 vCPUs (AMD EPYC).", "Together these used 1.8 vCPU-hours."]}}